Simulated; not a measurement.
{"material": "R-3m Sb(0001) on R-3m Ba₃Nb₂O₈(0001)", "family": "metals on semiconductors and insulators", "design": {"substrate": "Ba3Nb2O8", "film": "Sb", "fit": 1}, "method": "One abrupt interface between two stoichiometric slabs in vacuum, at 0 K, with the film strained to the substrate. Indices are on the axes of each space group's standard setting. Each crystal was relaxed beforehand in r²SCAN+rVV10 in VASP. The learned potential PET-MAD ranked its faces and endings, and with D3 chose the arrangement, and but for magnetic metals and some other magnets set the film's thinning and inner displacements and each slab's far face, which DFT holds as they are. r²SCAN+rVV10 in our DFT code (PAW, 480 eV, dipole correction) relaxed up to 6 Å on each side of the interface, and the same atoms of each slab alone, for up to three pairs of endings. The values are those of the pair with the highest work of separation less the cost of its two cuts, which is the potential's less what the bare slabs gain in DFT. Band edges are those of the unstrained bulk crystals in HSE06, plus any spin–orbit shift from r²SCAN in VASP, lined up by the atoms' potentials in each slab's middle, and followed to the interface along any field there.", "check_against_measurements": {"summary": "The barriers were compared with published measurements on 249 pairs, whatever face was measured and with a pair's two barriers related by its measured gap, and were 0.45 eV off for electrons and 0.53 for holes (root mean square), with the largest misses on wide gaps. Their differences between two substrates under one metal beat predicting none, though for electrons only narrowly without the gaps of over 5 eV, but those between two metals on one substrate didn't: they were 0.44 eV off against 0.38, though 70% of those measured at 0.2 eV or more had the right sign. The works were compared with those of 62 pairs, mostly from liquid drops on ceramics or glass and then raised by 28% (the median by which the solid metals' calculated surface energies exceed their liquids' measured surface tensions), and were 0.76 J/m² too high on average, most of all on nitrides, SiC and diamond, and their differences were worse than predicting none (1.04 against 0.54 J/m²). The dipole is unchecked. Where two metals' barriers were calculated to differ by 0.65 eV or more, the measured difference was typically a third of that, so a ranking of metals is the calculation's, and may not hold in real contacts. The 25 electron barriers that were calculated at 0.6 eV or less, with 1.5 eV or more for holes, were 0.5 eV too low on average. About a fifth of the library was added after this comparison: most of its magnets, ordered alloys and semimetals, every crystal of over 24 atoms, and those with Pr, Nd or a noble gas. Eleven electron barriers with those metals, seven of them Cr's, were then 0.77 eV off, or 0.43 without Cr on BN, which was 2.2 eV too low. Three more were stopped unfinished.", "properties": {"electron barrier": {"bar": "missed, with an error in a change of substrate of 0.63 eV, against a bar of 0.40 and 1.31 for predicting no change", "least_change_taken_as_resolved": "0.65 eV"}, "hole barrier": {"bar": "missed, with an error in a change of substrate of 0.80 eV, against a bar of 0.40 and 1.71 for predicting no change", "least_change_taken_as_resolved": "0.8 eV"}}, "failed": {"a barrier's change between two metals on one substrate": "an error of 0.44 eV, against a bar of 0.40 and 0.38 for predicting no change", "work of separation": "an error in a change of 1.04 J/m², against a bar of 0.45 and 0.54 for predicting no change"}}, "known_limit": "Against measurements of liquid metals on crystals with a gap, this method's works of separation did worse than predicting no change. They are those of ideal, clean faces, and can be many times the measured ones, above all on diamond, SiC and nitrides. Our DFT code often warns that a k-mesh, which is shifted off Γ, lacks the crystal's symmetry. For 107 bulk crystals with that warning, the HSE06 gaps were within 0.1 eV of VASP's. Its effect on the slabs is untested.", "warnings": ["Nothing tests how far the two crystals would react in time, or whether this interface could be grown. Other faces, endings or oxygen contents can give very different values."], "caution": "Some of these results are doubtful; see the notes after them.", "substrate": {"formula": "Ba3Nb2O8", "space_group": "R-3m", "lattice_lengths_A": [6.006, 6.006, 21.349], "face": "(0001)", "cells_in_the_ending": 1, "outer_planes_before_relaxing": "Ba, O₃ at 0.7 Å, Nb at 1.3 Å, O at 2.6 Å", "on_the_relaxed_bare_face": "each element's outermost atom lies at a depth of 0.0 Å for Ba, 0.4 Å for O and 1.2 Å for Nb", "hse06_gap_eV": 6.19, "r2scan_rvv10_gap_without_spin_orbit_coupling_eV": 5.24, "spin_orbit_coupling_included": true, "bare_ionisation_energy_eV": 5.45, "bare_electron_affinity_eV": -0.74}, "film": {"formula": "Sb", "space_group": "R-3m", "lattice_lengths_A": [4.33, 4.33, 11.337], "face": "(0001)", "cells_in_the_ending": 1, "outer_planes_before_relaxing": "Sb, Sb at 1.5 Å", "note": "The lattice lengths are the unstrained crystal's, and the bare levels the strained film's.", "bare_work_function_eV": 4.7}, "fit": "7 cells of Sb(0001) on 4 of Ba₃Nb₂O₈(0001), with [1-540] along [1-210], in 125.0 Å² and 212 atoms; the film is strained by +4.9% and +4.9% in the plane and −6.8% along its normal", "values": {"electron_barrier_eV": 4.8, "hole_barrier_eV": 1.39, "work_of_separation_J_per_m2": 0.23, "shortest_distance_across_A": 3.57, "interface_dipole_eV": 0.64}, "standard_errors": {}, "definitions": {"electron_barrier_eV": "The substrate's conduction edge less the Fermi level.", "hole_barrier_eV": "The Fermi level less the substrate's valence edge.", "work_of_separation_J_per_m2": "The energy to part the interface into two relaxed slabs, with the film still strained.", "shortest_distance_across_A": "The shortest distance between an atom of the substrate and one of the film.", "interface_dipole_eV": "How far joining raises the film's levels against the substrate's, from where a common vacuum level puts them."}, "search": ["the learned potential PET-MAD, with D3's dispersion, relaxed 32 placings, and has a work of separation of 0.32 J/m² for this one", "Ba₃Nb₂O₈ ends, before relaxing and in one cell of its face, in Ba, O₃ at 0.7 Å, Nb at 1.3 Å, O at 2.6 Å", "Sb ends, before relaxing and in one cell of its face, in Sb, Sb at 1.5 Å"], "other_endings": [], "bonding": "shortest distance across 3.57 Å (Sb–Ba, the film's atom first); contacts within 1.17 times their covalent radii and 0.7 Å of both atoms' shortest: Sb–Ba 4.8 per nm² at 3.57–4.13 Å", "structure": {"cell_A": [[12.012, 0.0, 0.0], [-6.006, 10.403, 0.0], [0.0, 0.0, 50.4]], "symbols": "Ba O O O Nb O Ba O Nb O O O Ba Ba O O O Nb O Ba O Nb O O O Ba Ba O O O Nb O Ba O Nb O O O Ba Ba O O O Nb O Ba O Nb O O O Ba Ba O O O Nb O Ba O Nb O O O Ba Ba O O O Nb O Ba O Nb O O O Ba Ba O O O Nb O Ba O Nb O O O Ba Ba O O O Nb O Ba O Nb O O O Ba Ba O O O Nb O Ba O Nb O O O Ba Ba O O O Nb O Ba O Nb O O O Ba Ba O O O Nb O Ba O Nb O O O Ba Ba O O O Nb O Ba O Nb O O O Ba Sb Sb Sb Sb Sb Sb Sb Sb Sb Sb Sb Sb Sb Sb Sb Sb Sb Sb Sb Sb Sb Sb Sb Sb Sb Sb Sb Sb Sb Sb Sb Sb Sb Sb Sb Sb Sb Sb Sb Sb Sb Sb Sb Sb Sb Sb Sb Sb Sb Sb Sb Sb Sb Sb Sb Sb", "substrate_atoms": 156, "positions_from_the_learned_potential_A": [[3.0, 5.2, 7.67], [10.68, 2.22, 8.26], [1.75, 2.94, 8.27], [-0.41, 5.25, 8.25], [3.0, 1.73, 8.88], [3.01, 5.19, 10.11], [-0.01, 3.48, 10.32], [3.01, 1.7, 10.73], [-3.0, 5.2, 11.95], [1.5, 4.33, 12.57], [-1.5, 4.33, 12.57], [0.0, 1.74, 12.57], [3.0, 1.73, 13.26], [-0.0, 3.47, 14.66], [1.51, 0.87, 15.36], [4.5, 0.87, 15.36], [3.0, 3.46, 15.36], [-3.0, 5.2, 15.98], [-0.0, 3.47, 17.22], [3.0, 1.73, 17.52], [0.0, 0.0, 17.82], [0.0, 3.47, 19.06], [4.5, 2.6, 19.68], [1.51, 2.6, 19.68], [3.0, 0.01, 19.68], [0.0, 0.0, 20.38], [3.0, 1.73, 21.78], [1.51, 4.34, 22.47], [-1.51, 4.34, 22.47], [0.0, 1.73, 22.47], [-0.01, 3.48, 23.1], [3.34, 1.69, 24.33], [11.82, 0.0, 24.74], [-0.13, 3.74, 24.91], [2.98, 1.7, 26.16], [1.16, 1.54, 26.48], [3.96, 0.32, 26.89], [3.57, 3.32, 26.81], [-0.08, 3.67, 27.36], [-0.0, 10.4, 7.67], [7.67, 7.42, 8.26], [-1.26, 8.14, 8.27], [2.59, 0.05, 8.25], [-0.0, 6.93, 8.88], [0.01, 10.39, 10.11], [-3.01, 8.68, 10.32], [0.01, 6.9, 10.73], [0.0, 0.0, 11.95], [-1.51, 9.53, 12.57], [-4.5, 9.53, 12.57], [-3.0, 6.94, 12.57], [0.0, 6.94, 13.26], [-3.0, 8.67, 14.66], [-1.5, 6.07, 15.36], [1.5, 6.07, 15.36], [0.0, 8.66, 15.36], [-6.01, 10.4, 15.98], [-3.0, 8.67, 17.22], [0.0, 6.94, 17.52], [-3.0, 5.2, 17.82], [-3.0, 8.67, 19.06], [1.5, 7.8, 19.68], [-1.5, 7.8, 19.68], [0.0, 5.21, 19.68], [-3.0, 5.2, 20.38], [-0.0, 6.94, 21.78], [-1.5, 9.54, 22.47], [-4.51, 9.54, 22.47], [-3.0, 6.93, 22.47], [-3.0, 8.66, 23.1], [-0.03, 7.25, 24.26], [-2.91, 5.13, 24.71], [-2.93, 8.58, 24.93], [0.1, 6.97, 26.09], [-1.45, 6.21, 26.75], [1.49, 5.86, 26.6], [0.39, 8.61, 26.87], [-2.98, 8.36, 27.4], [9.01, 5.2, 7.67], [4.67, 2.22, 8.26], [7.75, 2.94, 8.27], [5.59, 5.25, 8.25], [9.01, 1.73, 8.88], [-2.99, 5.19, 10.11], [6.0, 3.48, 10.32], [9.02, 1.7, 10.73], [3.0, 5.2, 11.95], [7.5, 4.33, 12.57], [4.51, 4.33, 12.57], [6.01, 1.74, 12.57], [9.01, 1.73, 13.26], [6.01, 3.47, 14.66], [7.51, 0.87, 15.36], [10.5, 0.87, 15.36], [9.01, 3.46, 15.36], [3.0, 5.2, 15.98], [6.01, 3.47, 17.22], [9.01, 1.73, 17.52], [6.01, 0.0, 17.82], [6.01, 3.47, 19.06], [10.5, 2.6, 19.68], [7.51, 2.6, 19.68], [9.01, 0.01, 19.68], [6.01, 0.0, 20.38], [9.01, 1.73, 21.78], [7.51, 4.34, 22.47], [4.5, 4.34, 22.47], [6.01, 1.73, 22.47], [6.01, 3.48, 23.1], [9.34, 1.69, 24.33], [-0.21, 10.29, 24.74], [6.03, 3.74, 24.91], [8.94, 1.66, 26.15], [7.15, 1.35, 26.48], [10.03, 0.4, 26.92], [9.3, 3.35, 26.83], [6.14, 3.62, 27.37], [6.0, 10.4, 7.67], [1.67, 7.42, 8.26], [4.75, 8.14, 8.27], [8.6, 0.05, 8.25], [6.01, 6.93, 8.88], [-6.0, 10.39, 10.11], [3.0, 8.68, 10.32], [6.01, 6.9, 10.73], [6.01, 0.0, 11.95], [4.5, 9.53, 12.57], [1.51, 9.53, 12.57], [3.0, 6.94, 12.57], [6.01, 6.94, 13.26], [3.0, 8.67, 14.66], [4.51, 6.07, 15.36], [7.5, 6.07, 15.36], [6.01, 8.66, 15.36], [0.0, 10.4, 15.98], [3.0, 8.67, 17.22], [6.01, 6.94, 17.52], [3.0, 5.2, 17.82], [3.0, 8.67, 19.06], [7.5, 7.8, 19.68], [4.51, 7.8, 19.68], [6.01, 5.21, 19.68], [3.0, 5.2, 20.38], [6.01, 6.94, 21.78], [4.51, 9.54, 22.47], [1.5, 9.54, 22.47], [3.0, 6.93, 22.47], [3.0, 8.66, 23.11], [5.86, 7.03, 24.27], [3.23, 5.17, 24.75], [3.06, 8.62, 24.96], [6.07, 7.0, 26.11], [4.52, 6.33, 26.87], [7.49, 5.96, 26.67], [6.4, 8.69, 26.73], [3.01, 8.48, 27.48], [-1.51, 7.03, 42.73], [8.79, 5.05, 41.32], [-0.65, 4.55, 39.1], [9.64, 2.57, 37.69], [8.79, 5.05, 35.61], [-0.65, 4.55, 34.2], [-1.5, 7.0, 32.02], [8.78, 5.05, 30.56], [6.21, 5.55, 42.73], [4.5, 3.57, 41.32], [7.07, 3.07, 39.1], [5.35, 1.08, 37.69], [4.5, 3.56, 35.61], [7.08, 3.07, 34.2], [6.23, 5.55, 32.02], [4.49, 3.57, 30.67], [9.64, 2.57, 42.73], [7.93, 0.59, 41.32], [10.5, 0.1, 39.1], [2.78, 8.51, 37.69], [7.93, 0.59, 35.61], [10.5, 0.09, 34.2], [9.64, 2.58, 32.0], [7.94, 0.61, 30.57], [1.92, 4.06, 42.73], [0.21, 2.08, 41.32], [2.78, 1.58, 39.1], [-4.94, 10.0, 37.69], [0.21, 2.08, 35.61], [2.78, 1.58, 34.21], [1.91, 4.08, 32.05], [0.21, 2.06, 30.67], [5.35, 1.09, 42.73], [-2.37, 9.51, 41.32], [0.21, 9.01, 39.1], [-1.51, 7.03, 37.69], [-2.37, 9.51, 35.61], [0.21, 9.01, 34.2], [5.41, 1.12, 32.05], [-2.34, 9.54, 30.73], [2.78, 8.52, 42.73], [1.06, 6.54, 41.32], [3.64, 6.04, 39.1], [1.92, 4.06, 37.69], [1.07, 6.54, 35.61], [3.64, 6.05, 34.2], [2.79, 8.52, 31.99], [1.05, 6.51, 30.58], [-4.94, 10.0, 42.73], [5.35, 8.02, 41.32], [-4.08, 7.53, 39.1], [6.21, 5.54, 37.69], [5.36, 8.02, 35.61], [-4.08, 7.53, 34.2], [-4.94, 9.98, 32.06], [5.38, 8.01, 30.6]], "relaxed_positions_A": [[3.0, 5.2, 7.67], [10.68, 2.22, 8.26], [1.75, 2.94, 8.27], [-0.41, 5.25, 8.25], [3.0, 1.73, 8.88], [3.01, 5.19, 10.11], [-0.01, 3.48, 10.32], [3.01, 1.7, 10.73], [-3.0, 5.2, 11.95], [1.5, 4.33, 12.57], [-1.5, 4.33, 12.57], [0.0, 1.74, 12.57], [3.0, 1.73, 13.26], [0.0, 3.47, 14.66], [1.51, 0.87, 15.36], [4.5, 0.87, 15.36], [3.0, 3.46, 15.36], [-3.0, 5.2, 15.98], [0.0, 3.47, 17.22], [3.0, 1.73, 17.52], [0.0, 0.0, 17.82], [0.0, 3.47, 19.06], [4.5, 2.6, 19.68], [1.51, 2.6, 19.68], [3.0, 0.01, 19.68], [0.0, 0.0, 20.38], [3.0, 1.73, 21.78], [1.51, 4.34, 22.47], [-1.51, 4.34, 22.47], [0.0, 1.73, 22.47], [-0.01, 3.48, 23.08], [3.39, 1.69, 24.39], [11.83, -0.02, 24.71], [-0.13, 3.77, 24.9], [3.0, 1.69, 26.21], [1.17, 1.52, 26.49], [3.96, 0.33, 26.98], [3.54, 3.33, 26.88], [-0.05, 3.67, 27.32], [-0.0, 10.4, 7.67], [7.67, 7.42, 8.26], [-1.26, 8.14, 8.27], [2.59, 0.05, 8.25], [-0.0, 6.93, 8.88], [0.01, 10.39, 10.11], [-3.01, 8.68, 10.32], [0.01, 6.9, 10.73], [0.0, 0.0, 11.95], [-1.51, 9.53, 12.57], [-4.5, 9.53, 12.57], [-3.0, 6.94, 12.57], [0.0, 6.94, 13.26], [-3.0, 8.67, 14.66], [-1.5, 6.07, 15.36], [1.5, 6.07, 15.36], [0.0, 8.66, 15.36], [-6.01, 10.4, 15.98], [-3.0, 8.67, 17.22], [0.0, 6.94, 17.52], [-3.0, 5.2, 17.82], [-3.0, 8.67, 19.06], [1.5, 7.8, 19.68], [-1.5, 7.8, 19.68], [0.0, 5.21, 19.68], [-3.0, 5.2, 20.38], [0.0, 6.94, 21.78], [-1.5, 9.54, 22.47], [-4.51, 9.54, 22.47], [-3.0, 6.93, 22.47], [-3.0, 8.66, 23.08], [-0.05, 7.27, 24.3], [-2.88, 5.11, 24.68], [-2.94, 8.62, 24.92], [0.1, 6.97, 26.12], [-1.44, 6.17, 26.79], [1.51, 5.9, 26.63], [0.34, 8.59, 26.94], [-2.98, 8.34, 27.36], [9.01, 5.2, 7.67], [4.67, 2.22, 8.26], [7.75, 2.94, 8.27], [5.59, 5.25, 8.25], [9.01, 1.73, 8.88], [-2.99, 5.19, 10.11], [6.0, 3.48, 10.32], [9.02, 1.7, 10.73], [3.0, 5.2, 11.95], [7.5, 4.33, 12.57], [4.51, 4.33, 12.57], [6.01, 1.74, 12.57], [9.01, 1.73, 13.26], [6.01, 3.47, 14.66], [7.51, 0.87, 15.36], [10.5, 0.87, 15.36], [9.01, 3.46, 15.36], [3.0, 5.2, 15.98], [6.01, 3.47, 17.22], [9.01, 1.73, 17.52], [6.01, 0.0, 17.82], [6.01, 3.47, 19.06], [10.5, 2.6, 19.68], [7.51, 2.6, 19.68], [9.01, 0.01, 19.68], [6.01, 0.0, 20.38], [9.01, 1.73, 21.78], [7.51, 4.34, 22.47], [4.5, 4.34, 22.47], [6.01, 1.73, 22.47], [6.0, 3.48, 23.08], [9.38, 1.69, 24.39], [-0.2, 10.29, 24.71], [6.0, 3.76, 24.9], [8.96, 1.66, 26.2], [7.17, 1.34, 26.51], [10.04, 0.4, 27.02], [9.29, 3.34, 26.89], [6.16, 3.63, 27.33], [6.0, 10.4, 7.67], [1.67, 7.42, 8.26], [4.75, 8.14, 8.27], [8.6, 0.05, 8.25], [6.01, 6.93, 8.88], [-6.0, 10.39, 10.11], [3.0, 8.68, 10.32], [6.01, 6.9, 10.73], [6.01, 0.0, 11.95], [4.5, 9.53, 12.57], [1.51, 9.53, 12.57], [3.0, 6.94, 12.57], [6.01, 6.94, 13.26], [3.0, 8.67, 14.66], [4.51, 6.07, 15.36], [7.5, 6.07, 15.36], [6.01, 8.66, 15.36], [0.0, 10.4, 15.98], [3.0, 8.67, 17.22], [6.01, 6.94, 17.52], [3.0, 5.2, 17.82], [3.0, 8.67, 19.06], [7.5, 7.8, 19.68], [4.51, 7.8, 19.68], [6.01, 5.21, 19.68], [3.0, 5.2, 20.38], [6.01, 6.94, 21.78], [4.51, 9.54, 22.47], [1.5, 9.54, 22.47], [3.0, 6.93, 22.47], [3.0, 8.66, 23.1], [5.8, 7.07, 24.32], [3.23, 5.17, 24.72], [3.04, 8.66, 24.95], [6.06, 6.99, 26.14], [4.55, 6.28, 26.93], [7.51, 5.96, 26.67], [6.38, 8.67, 26.81], [3.0, 8.45, 27.42], [-1.51, 7.04, 42.72], [8.79, 5.06, 41.31], [-0.65, 4.56, 39.09], [9.65, 2.58, 37.68], [8.79, 5.06, 35.6], [-0.66, 4.56, 34.18], [-1.5, 7.04, 31.97], [8.8, 5.06, 30.45], [6.21, 5.55, 42.72], [4.5, 3.57, 41.31], [7.07, 3.08, 39.09], [5.36, 1.09, 37.68], [4.5, 3.57, 35.6], [7.07, 3.07, 34.19], [6.23, 5.56, 31.95], [4.45, 3.57, 30.58], [9.65, 2.58, 42.72], [7.93, 0.6, 41.31], [10.5, 0.1, 39.09], [2.78, 8.52, 37.68], [7.93, 0.6, 35.6], [10.5, 0.09, 34.18], [9.64, 2.59, 31.94], [7.93, 0.63, 30.45], [1.92, 4.07, 42.72], [0.21, 2.09, 41.31], [2.78, 1.59, 39.09], [-4.94, 10.01, 37.68], [0.21, 2.08, 35.6], [2.78, 1.58, 34.19], [1.89, 4.08, 32.0], [0.23, 2.02, 30.59], [5.36, 1.09, 42.72], [-2.37, 9.52, 41.31], [0.21, 9.02, 39.09], [-1.51, 7.03, 37.68], [-2.37, 9.51, 35.6], [0.21, 9.01, 34.18], [5.42, 1.14, 32.02], [-2.32, 9.59, 30.64], [2.78, 8.52, 42.72], [1.06, 6.55, 41.31], [3.64, 6.05, 39.09], [1.92, 4.06, 37.68], [1.07, 6.54, 35.6], [3.64, 6.04, 34.18], [2.8, 8.53, 31.91], [1.04, 6.53, 30.48], [-4.94, 10.01, 42.72], [5.35, 8.03, 41.31], [-4.08, 7.53, 39.09], [6.21, 5.55, 37.68], [5.36, 8.03, 35.6], [-4.09, 7.51, 34.19], [-4.93, 9.98, 32.03], [5.41, 8.02, 30.49]], "largest_force_eV_per_A": 0.066}, "notes_on_the_results": {"warnings": ["Sb has few states at its Fermi level, which its faces, strain or doping can therefore move, and it's calculated without spin–orbit coupling."]}, "run_times": ["structure search with the learned potential PET-MAD and D3 (212 atoms): 545 s on 16 vCPUs (AMD EPYC).", "r²SCAN+rVV10 potentials and edges of a bulk crystal in our DFT code (13 atoms): 6 s on 16 vCPUs (AMD EPYC).", "HSE06 band edges of a bulk crystal in our DFT code (13 atoms): 11 s on 16 vCPUs (AMD EPYC).", "r²SCAN+rVV10 relaxation of a slab in our DFT code, 3 runs (56 to 212 atoms): 68 to 1,097 s each on 16 vCPUs (Intel Xeon).", "r²SCAN+rVV10 single point of a slab in our DFT code (212 atoms): 881 s on 60 vCPUs (Intel Xeon).", "r²SCAN+rVV10 single point of a slab in our DFT code, 2 runs (56 to 156 atoms): 168 to 427 s each on 16 vCPUs (Intel Xeon)."]}